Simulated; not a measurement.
{"formula": "KCuAu2S2", "space_group": "C2/m", "property": "Bader charges", "method": {"name": "r²SCAN+rVV10, with Bader's analysis of the density", "program": "our DFT code", "known_error": "In our tests on over 100 crystals, our DFT code's and VASP's mean charges of an element differed by 0.01 e in the median, and by about 0.3 e at most, in perchlorates, where our DFT code's match a calculation with all the electrons."}, "notes": ["A Bader charge is not an oxidation state: in a salt it's usually smaller, and in an alloy it also counts how the atoms share the space.", "Our own script averages the atoms' charges, and gives any maximum of the density on a bond between two like atoms of a non-metal or metalloid to those atoms.", "The values leave out spin–orbit coupling.", "The remaining notes are on the crystal's structure and ground state.", "r²SCAN+rVV10 puts Cu's and Ag's filled d levels too high, so such a compound's gap is typically 0.6 to 1.1 eV too narrow, and can close.", "With spin–orbit coupling a gap in r²SCAN+rVV10 is usually too narrow, so it needn't be nearer the real one than the gap without."], "values": {"mean_charges_e": {"K": 0.85, "Cu": 0.43, "Au": -0.04, "S": -0.6}, "mean_basin_volumes_Å3": {"K": 21.8, "Cu": 15.7, "Au": 28.2, "S": 25.4}}, "structure": {"cell": {"a": 9.182, "b": 6.039, "c": 5.219, "beta": 90.76}, "sites": [["K", "2a", 0, 0, 0], ["Cu", "2d", 0, 0.5, 0.5], ["Au", "4f", 0.25, 0.25, 0.5], ["S", "4i", 0.3377, 0, 0.1942]], "relaxed_in": "r²SCAN+rVV10", "starting_structure": "a guess, made by putting other elements into another crystal's structure, and relaxing or resizing it with learned potentials"}, "ground_state": {"method": "r²SCAN+rVV10", "program": "our DFT code", "energy_above_hull_meV_per_atom": 34, "magnetic_order": "none"}, "run_times": {"this_property": ["Our DFT code, r²SCAN+rVV10 single point with Bader charges (6 atoms, 240 k-points): 27 s on 4 vCPUs (Intel Xeon)."]}}